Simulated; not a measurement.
{"material": "I4/mmm VNi₃(112) on R-3m ScAlCO(10-11)", "family": "metals on semiconductors and insulators", "design": {"substrate": "ScAlCO", "film": "VNi3", "fit": 1}, "method": "One abrupt interface between two stoichiometric slabs in vacuum, at 0 K, with the film strained to the substrate. Indices are on the axes of each space group's standard setting. Each crystal was relaxed beforehand in r²SCAN+rVV10 in VASP. The learned potential PET-MAD ranked its faces and endings, and with D3 chose the arrangement, and but for magnetic metals and some other magnets set the film's thinning and inner displacements and each slab's far face, which DFT holds as they are. r²SCAN+rVV10 in our DFT code (PAW, 480 eV, dipole correction) relaxed up to 6 Å on each side of the interface, and the same atoms of each slab alone, for up to three pairs of endings. The values are those of the pair with the highest work of separation less the cost of its two cuts, which is the potential's less what the bare slabs gain in DFT. Band edges are those of the unstrained bulk crystals in HSE06, plus any spin–orbit shift from r²SCAN in VASP, lined up by the atoms' potentials in each slab's middle, and followed to the interface along any field there.", "check_against_measurements": {"summary": "The barriers were compared with published measurements on 249 pairs, whatever face was measured and with a pair's two barriers related by its measured gap, and were 0.45 eV off for electrons and 0.53 for holes (root mean square), with the largest misses on wide gaps. Their differences between two substrates under one metal beat predicting none, though for electrons only narrowly without the gaps of over 5 eV, but those between two metals on one substrate didn't: they were 0.44 eV off against 0.38, though 70% of those measured at 0.2 eV or more had the right sign. The works were compared with those of 62 pairs, mostly from liquid drops on ceramics or glass and then raised by 28% (the median by which the solid metals' calculated surface energies exceed their liquids' measured surface tensions), and were 0.76 J/m² too high on average, most of all on nitrides, SiC and diamond, and their differences were worse than predicting none (1.04 against 0.54 J/m²). The dipole is unchecked. Where two metals' barriers were calculated to differ by 0.65 eV or more, the measured difference was typically a third of that, so a ranking of metals is the calculation's, and may not hold in real contacts. The 25 electron barriers that were calculated at 0.6 eV or less, with 1.5 eV or more for holes, were 0.5 eV too low on average. About a fifth of the library was added after this comparison: most of its magnets, ordered alloys and semimetals, every crystal of over 24 atoms, and those with Pr, Nd or a noble gas. Eleven electron barriers with those metals, seven of them Cr's, were then 0.77 eV off, or 0.43 without Cr on BN, which was 2.2 eV too low. Three more were stopped unfinished.", "properties": {"electron barrier": {"bar": "missed, with an error in a change of substrate of 0.63 eV, against a bar of 0.40 and 1.31 for predicting no change", "least_change_taken_as_resolved": "0.65 eV"}, "hole barrier": {"bar": "missed, with an error in a change of substrate of 0.80 eV, against a bar of 0.40 and 1.71 for predicting no change", "least_change_taken_as_resolved": "0.8 eV"}}, "failed": {"a barrier's change between two metals on one substrate": "an error of 0.44 eV, against a bar of 0.40 and 0.38 for predicting no change", "work of separation": "an error in a change of 1.04 J/m², against a bar of 0.45 and 0.54 for predicting no change"}}, "known_limit": "Against measurements of liquid metals on crystals with a gap, this method's works of separation did worse than predicting no change. They are those of ideal, clean faces, and can be many times the measured ones, above all on diamond, SiC and nitrides. Our DFT code often warns that a k-mesh, which is shifted off Γ, lacks the crystal's symmetry. For 107 bulk crystals with that warning, the HSE06 gaps were within 0.1 eV of VASP's. Its effect on the slabs is untested.", "warnings": ["Nothing tests how far the two crystals would react in time, or whether this interface could be grown. Other faces, endings or oxygen contents can give very different values."], "caution": "Some of these results are doubtful; see the notes after them.", "substrate": {"formula": "ScAlCO", "space_group": "R-3m", "lattice_lengths_A": [3.268, 3.268, 30.049], "face": "(10-11)", "cells_in_the_ending": 2, "outer_planes_before_relaxing": "Sc, Al₂O₂ at 0.6 Å, C₂ at 1.1 Å, Sc₂ at 1.4 Å", "on_the_relaxed_bare_face": "each element's outermost atom lies at a depth of 0.0 Å for Sc, 0.5 Å for O, 0.9 Å for Al and 1.0 Å for C", "hse06_gap_eV": 1.17, "r2scan_rvv10_gap_without_spin_orbit_coupling_eV": 0.6, "spin_orbit_coupling_included": false, "bare_ionisation_energy_eV": 3.2, "bare_electron_affinity_eV": 2.03}, "film": {"formula": "VNi3", "space_group": "I4/mmm", "lattice_lengths_A": [3.484, 3.484, 7.109], "face": "(112)", "cells_in_the_ending": 1, "outer_planes_before_relaxing": "VNi₃, VNi₃ at 2.0 Å", "on_the_relaxed_bare_face": "each element's outermost atom lies at a depth of 0.0 Å for Ni and 0.1 Å for V", "note": "The lattice lengths are the unstrained crystal's, and the bare levels the strained film's.", "bare_work_function_eV": 5.09}, "fit": "3 cells of VNi₃(112) on 2 of ScAlCO(10-11), with [3-1-1] along [1-210], in 65.8 Å² and 200 atoms; the film is strained by +4.0% and −1.1% in the plane and −0.7% along its normal", "values": {"electron_barrier_eV": 0.64, "hole_barrier_eV": 0.52, "work_of_separation_J_per_m2": 3.28, "shortest_distance_across_A": 1.95, "interface_dipole_eV": 2.42}, "standard_errors": {}, "definitions": {"electron_barrier_eV": "The substrate's conduction edge less the Fermi level.", "hole_barrier_eV": "The Fermi level less the substrate's valence edge.", "work_of_separation_J_per_m2": "The energy to part the interface into two relaxed slabs, with the film still strained.", "shortest_distance_across_A": "The shortest distance between an atom of the substrate and one of the film.", "interface_dipole_eV": "How far joining raises the film's levels against the substrate's, from where a common vacuum level puts them."}, "search": ["the learned potential PET-MAD, with D3's dispersion, relaxed 32 placings, and has a work of separation of 3.55 J/m² for this one", "ScAlCO(10-11) is made neutral by a partly filled outer plane, and ends, before relaxing and in 2 cells of its face, in Sc, Al₂O₂ at 0.6 Å, C₂ at 1.1 Å, Sc₂ at 1.4 Å", "VNi₃ ends, before relaxing and in one cell of its face, in VNi₃, VNi₃ at 2.0 Å"], "other_endings": [], "bonding": "shortest distance across 1.95 Å (V–C, the film's atom first); contacts within 1.17 times their covalent radii and 0.7 Å of both atoms' shortest: V–C 4.6 per nm² at 1.95–2.11 Å, V–O 1.5 per nm² at 2.02 Å, Ni–C 3.0 per nm² at 2.05–2.15 Å, Ni–Al 7.6 per nm² at 2.36–2.81 Å, Ni–Sc 13.7 per nm² at 2.56–3.29 Å, V–Al 1.5 per nm² at 2.57 Å, V–Sc 1.5 per nm² at 3.07 Å", "structure": {"cell_A": [[6.537, 0.0, 0.0], [-1.634, 10.061, 0.0], [0.0, 0.0, 48.0]], "symbols": "Sc O O Al Al C C Sc Sc C C Al Al O O Sc Sc O O Al Al C C Sc Sc C C Al Al O O Sc Sc O O Al Al C C Sc Sc C C Al Al O O Sc Sc O O Al Al C C Sc Sc C C Al Al O O Sc Sc O O Al Al C C Sc Sc C C Al Al O O Sc Sc O O Al Al C C Sc Sc C C Al Al O O Sc Sc O O Al Al C C Sc Sc C C Al Al O O Sc Sc O O Al Al C C Sc Sc C C Al Al O O Sc V Ni Ni Ni V Ni Ni Ni V Ni Ni Ni V Ni Ni Ni V Ni Ni Ni V Ni Ni Ni V Ni Ni Ni V Ni Ni Ni V Ni Ni Ni V Ni Ni Ni V Ni Ni Ni V Ni Ni Ni V Ni Ni Ni V Ni Ni Ni V Ni Ni Ni V Ni Ni Ni V Ni Ni Ni V Ni Ni Ni", "substrate_atoms": 128, "positions_from_the_learned_potential_A": [[3.31, 2.55, 7.25], [4.79, 7.23, 7.72], [1.75, 7.24, 7.72], [4.86, 5.52, 8.11], [1.7, 5.51, 8.11], [4.78, 1.4, 8.25], [1.74, 1.71, 8.24], [-0.01, 7.92, 8.62], [3.26, 8.5, 8.46], [3.29, 4.58, 8.68], [0.01, 4.99, 8.81], [3.19, 0.92, 9.31], [0.04, 1.07, 8.93], [1.52, 9.19, 9.47], [5.02, 9.3, 9.33], [4.92, 3.15, 9.87], [1.62, 3.22, 9.84], [-0.07, 7.39, 10.61], [3.33, 7.4, 10.41], [-0.02, 5.57, 10.71], [3.3, 5.57, 10.65], [0.0, 1.95, 10.95], [3.26, 1.98, 11.03], [1.65, 8.35, 11.34], [4.91, 8.64, 11.3], [4.9, 4.9, 11.64], [1.65, 4.98, 11.62], [4.9, 1.33, 12.0], [1.64, 1.33, 12.0], [3.24, 9.56, 12.17], [0.03, 9.58, 12.19], [0.0, 3.57, 12.72], [3.27, 3.57, 12.72], [1.63, 7.65, 13.28], [4.9, 7.65, 13.28], [1.63, 5.83, 13.46], [4.9, 5.83, 13.46], [1.63, 2.2, 13.8], [4.9, 2.2, 13.8], [3.27, 8.73, 14.13], [0.0, 8.73, 14.13], [-0.0, 5.2, 14.46], [3.27, 5.2, 14.46], [0.0, 1.58, 14.8], [3.27, 1.58, 14.8], [4.9, 9.82, 14.98], [1.63, 9.82, 14.98], [1.63, 3.84, 15.54], [4.9, 3.84, 15.54], [3.27, 7.91, 16.1], [0.0, 7.91, 16.1], [3.27, 6.09, 16.27], [-0.0, 6.09, 16.27], [3.27, 2.47, 16.62], [0.0, 2.47, 16.62], [4.9, 9.0, 16.95], [1.63, 9.0, 16.95], [1.63, 5.47, 17.28], [4.9, 5.47, 17.28], [1.63, 1.85, 17.62], [4.9, 1.85, 17.62], [1.63, 0.02, 17.79], [4.9, 0.02, 17.79], [3.27, 4.1, 18.36], [0.0, 4.1, 18.36], [4.9, 8.18, 18.92], [1.63, 8.18, 18.92], [4.9, 6.36, 19.09], [1.63, 6.36, 19.09], [4.9, 2.73, 19.43], [1.63, 2.73, 19.43], [0.0, 9.26, 19.77], [3.27, 9.26, 19.77], [3.27, 5.73, 20.1], [-0.0, 5.73, 20.1], [3.27, 2.11, 20.44], [0.0, 2.11, 20.44], [3.27, 0.29, 20.61], [-0.0, 0.29, 20.61], [4.9, 4.37, 21.18], [1.63, 4.37, 21.18], [0.0, 8.45, 21.74], [3.27, 8.45, 21.74], [-0.0, 6.62, 21.91], [3.27, 6.62, 21.91], [0.0, 3.0, 22.25], [3.27, 3.0, 22.25], [1.63, 9.53, 22.58], [4.9, 9.53, 22.58], [4.9, 6.0, 22.92], [1.63, 6.0, 22.92], [4.9, 2.38, 23.26], [1.63, 2.38, 23.26], [4.9, 0.55, 23.43], [1.63, 0.55, 23.43], [-0.0, 4.62, 23.96], [3.27, 4.64, 23.97], [1.59, 8.7, 24.53], [4.95, 8.7, 24.53], [1.62, 6.9, 24.71], [4.92, 6.91, 24.71], [1.63, 3.24, 25.07], [4.9, 3.3, 25.05], [3.27, 9.7, 25.41], [0.01, 9.87, 25.45], [-0.01, 6.24, 25.74], [3.28, 6.31, 25.7], [-0.02, 2.61, 26.04], [3.28, 2.61, 26.01], [-0.07, 0.81, 26.17], [3.35, 0.81, 26.15], [1.59, 4.89, 26.7], [4.93, 4.9, 26.7], [3.28, 8.92, 27.37], [-0.01, 8.84, 27.33], [3.29, 7.16, 27.52], [-0.0, 7.08, 27.6], [3.27, 3.69, 27.8], [-0.01, 3.6, 27.83], [0.03, 0.02, 28.26], [1.6, 9.92, 28.33], [1.7, 6.34, 28.56], [4.85, 6.41, 28.71], [1.62, 2.83, 28.75], [4.91, 2.89, 28.72], [1.71, 1.16, 28.21], [4.84, 1.1, 28.76], [-0.02, 5.06, 29.66], [2.95, 7.13, 40.66], [1.05, 5.45, 40.75], [0.64, 7.92, 40.73], [2.56, 9.64, 40.74], [0.18, 6.57, 38.81], [2.08, 8.26, 38.78], [4.4, 7.41, 38.75], [2.5, 5.75, 38.75], [3.94, 6.03, 36.75], [2.04, 4.35, 36.76], [1.63, 6.87, 36.77], [3.53, 8.55, 36.77], [1.19, 5.48, 34.72], [3.1, 7.14, 34.75], [2.68, 9.63, 34.77], [0.78, 7.96, 34.75], [2.25, 8.24, 32.7], [0.32, 6.58, 32.56], [2.66, 5.79, 32.69], [4.58, 7.48, 32.78], [3.19, 5.13, 29.1], [4.34, 6.21, 30.78], [3.68, 8.63, 30.76], [1.79, 6.95, 30.51], [1.86, 0.42, 40.66], [4.86, 8.8, 40.75], [6.09, 1.22, 40.73], [1.47, 2.94, 40.74], [4.0, 9.92, 38.81], [0.99, 1.55, 38.78], [3.31, 0.7, 38.75], [-0.23, 9.11, 38.75], [1.22, 9.39, 36.75], [-0.68, 7.71, 36.76], [0.54, 0.16, 36.77], [2.44, 1.85, 36.77], [5.0, 8.83, 34.81], [2.0, 0.44, 34.8], [1.57, 2.96, 34.79], [6.21, 1.27, 34.79], [1.13, 1.59, 32.8], [4.14, 9.94, 32.78], [-0.08, 9.1, 32.82], [3.46, 0.71, 32.83], [-0.52, 7.89, 30.73], [1.33, 9.44, 30.84], [2.53, 1.83, 30.9], [0.66, 0.15, 30.84], [5.67, 3.78, 40.66], [3.77, 2.09, 40.75], [3.36, 4.57, 40.73], [5.28, 6.29, 40.74], [2.91, 3.21, 38.81], [4.8, 4.91, 38.78], [0.58, 4.06, 38.75], [5.22, 2.4, 38.75], [0.13, 2.68, 36.75], [4.76, 1.0, 36.76], [4.35, 3.51, 36.77], [-0.28, 5.2, 36.77], [3.9, 2.12, 34.79], [5.81, 3.8, 34.79], [5.44, 6.31, 34.74], [3.5, 4.66, 34.76], [4.98, 4.92, 32.77], [3.04, 3.22, 32.86], [5.34, 2.37, 32.82], [0.67, 4.11, 32.8], [4.89, 1.02, 30.78], [0.18, 2.63, 30.83], [2.12, 4.24, 30.92], [4.39, 3.56, 30.91]], "relaxed_positions_A": [[3.31, 2.55, 7.25], [4.79, 7.23, 7.72], [1.75, 7.24, 7.72], [4.86, 5.52, 8.11], [1.7, 5.51, 8.11], [4.78, 1.4, 8.25], [1.74, 1.71, 8.24], [-0.01, 7.92, 8.62], [3.26, 8.5, 8.46], [3.29, 4.58, 8.68], [0.01, 4.99, 8.81], [3.19, 0.92, 9.31], [0.04, 1.07, 8.93], [1.52, 9.19, 9.47], [5.02, 9.3, 9.33], [4.92, 3.15, 9.87], [1.62, 3.22, 9.84], [-0.07, 7.39, 10.61], [3.33, 7.4, 10.41], [-0.02, 5.57, 10.71], [3.3, 5.57, 10.65], [0.0, 1.95, 10.95], [3.26, 1.98, 11.03], [1.65, 8.35, 11.34], [4.91, 8.64, 11.3], [4.9, 4.9, 11.64], [1.65, 4.98, 11.62], [4.9, 1.33, 12.0], [1.64, 1.33, 12.0], [3.24, 9.56, 12.17], [0.03, 9.58, 12.19], [0.0, 3.57, 12.72], [3.27, 3.57, 12.72], [1.63, 7.65, 13.28], [4.9, 7.65, 13.28], [1.63, 5.83, 13.46], [4.9, 5.83, 13.46], [1.63, 2.2, 13.8], [4.9, 2.2, 13.8], [3.27, 8.73, 14.13], [0.0, 8.73, 14.13], [0.0, 5.2, 14.46], [3.27, 5.2, 14.46], [0.0, 1.58, 14.8], [3.27, 1.58, 14.8], [4.9, 9.82, 14.98], [1.63, 9.82, 14.98], [1.63, 3.84, 15.54], [4.9, 3.84, 15.54], [3.27, 7.91, 16.1], [0.0, 7.91, 16.1], [3.27, 6.09, 16.27], [0.0, 6.09, 16.27], [3.27, 2.47, 16.62], [0.0, 2.47, 16.62], [4.9, 9.0, 16.95], [1.63, 9.0, 16.95], [1.63, 5.47, 17.28], [4.9, 5.47, 17.28], [1.63, 1.85, 17.62], [4.9, 1.85, 17.62], [1.63, 0.02, 17.79], [4.9, 0.02, 17.79], [3.27, 4.1, 18.36], [0.0, 4.1, 18.36], [4.9, 8.18, 18.92], [1.63, 8.18, 18.92], [4.9, 6.36, 19.09], [1.63, 6.36, 19.09], [4.9, 2.73, 19.43], [1.63, 2.73, 19.43], [0.0, 9.26, 19.77], [3.27, 9.26, 19.77], [3.27, 5.73, 20.1], [0.0, 5.73, 20.1], [3.27, 2.11, 20.44], [0.0, 2.11, 20.44], [3.27, 0.29, 20.61], [0.0, 0.29, 20.61], [4.9, 4.37, 21.18], [1.63, 4.37, 21.18], [0.0, 8.45, 21.74], [3.27, 8.45, 21.74], [0.0, 6.62, 21.91], [3.27, 6.62, 21.91], [0.0, 3.0, 22.25], [3.27, 3.0, 22.25], [1.63, 9.53, 22.58], [4.9, 9.53, 22.58], [4.9, 6.0, 22.92], [1.63, 6.0, 22.92], [4.9, 2.38, 23.26], [1.63, 2.38, 23.26], [4.9, 0.55, 23.43], [1.63, 0.55, 23.43], [-0.01, 4.63, 23.95], [3.27, 4.65, 23.97], [1.6, 8.7, 24.53], [4.94, 8.71, 24.53], [1.62, 6.91, 24.72], [4.91, 6.91, 24.71], [1.63, 3.26, 25.06], [4.9, 3.3, 25.05], [3.27, 9.72, 25.42], [0.01, 9.85, 25.45], [-0.01, 6.24, 25.75], [3.27, 6.3, 25.71], [-0.01, 2.61, 26.05], [3.27, 2.6, 26.02], [-0.06, 0.8, 26.16], [3.34, 0.8, 26.13], [1.58, 4.89, 26.71], [4.92, 4.89, 26.7], [3.28, 8.92, 27.37], [-0.03, 8.84, 27.35], [3.29, 7.16, 27.54], [-0.01, 7.08, 27.61], [3.26, 3.69, 27.8], [-0.02, 3.6, 27.83], [0.04, 0.03, 28.26], [1.59, 9.92, 28.33], [1.69, 6.34, 28.57], [4.84, 6.39, 28.72], [1.61, 2.83, 28.78], [4.9, 2.91, 28.74], [1.71, 1.18, 28.19], [4.83, 1.12, 28.76], [-0.03, 5.09, 29.66], [2.98, 7.12, 40.7], [1.08, 5.44, 40.79], [0.67, 7.92, 40.77], [2.59, 9.64, 40.78], [0.22, 6.56, 38.85], [2.11, 8.26, 38.81], [4.43, 7.4, 38.78], [2.53, 5.75, 38.79], [3.98, 6.03, 36.78], [2.07, 4.35, 36.8], [1.66, 6.86, 36.8], [3.57, 8.55, 36.81], [1.22, 5.5, 34.77], [3.13, 7.15, 34.77], [2.7, 9.64, 34.79], [0.8, 7.97, 34.78], [2.25, 8.26, 32.71], [0.33, 6.58, 32.57], [2.67, 5.81, 32.72], [4.59, 7.48, 32.8], [3.18, 5.13, 29.11], [4.32, 6.21, 30.8], [3.67, 8.65, 30.79], [1.76, 6.98, 30.51], [1.89, 0.42, 40.7], [4.9, 8.8, 40.79], [6.12, 1.21, 40.77], [1.5, 2.93, 40.78], [4.03, 9.91, 38.85], [1.02, 1.55, 38.81], [3.34, 0.7, 38.78], [-0.19, 9.1, 38.79], [1.25, 9.38, 36.78], [-0.65, 7.7, 36.8], [0.57, 0.15, 36.8], [2.48, 1.84, 36.81], [5.02, 8.83, 34.84], [2.02, 0.44, 34.82], [1.59, 2.96, 34.82], [6.24, 1.28, 34.82], [1.13, 1.6, 32.81], [4.15, 9.95, 32.82], [-0.07, 9.11, 32.83], [3.48, 0.72, 32.84], [-0.53, 7.9, 30.79], [1.32, 9.47, 30.84], [2.55, 1.86, 30.92], [0.66, 0.17, 30.86], [5.7, 3.77, 40.7], [3.81, 2.09, 40.79], [3.4, 4.57, 40.77], [5.31, 6.29, 40.78], [2.94, 3.21, 38.85], [4.84, 4.9, 38.81], [0.61, 4.05, 38.78], [5.25, 2.39, 38.79], [0.16, 2.67, 36.78], [4.8, 0.99, 36.8], [4.39, 3.51, 36.8], [-0.25, 5.19, 36.81], [3.92, 2.13, 34.82], [5.82, 3.8, 34.81], [5.46, 6.32, 34.77], [3.51, 4.67, 34.79], [4.99, 4.94, 32.8], [3.06, 3.21, 32.89], [5.36, 2.37, 32.84], [0.7, 4.14, 32.84], [4.9, 1.01, 30.78], [0.19, 2.65, 30.86], [2.13, 4.28, 30.95], [4.41, 3.58, 30.94]], "largest_force_eV_per_A": 0.05}, "notes_on_the_results": {"warnings": ["ScAlCO's bare levels, and so the dipole, are those of its partly filled plane, and may be far from a real surface's. So may the line-up, where the crystals hardly bond.", "The joined cell has rearranged, moving an atom of Ni in VNi₃ by 2.4 Å, and another search could end elsewhere.", "The crystals have begun to react or mix, and the values include that. These atoms have lost at least half of their shortest bonds to their own crystal, and are bonded to the other: 1 V of VNi₃ (from Ni to C)."]}, "run_times": ["structure search with the learned potential PET-MAD and D3 (200 atoms): 718 s on 16 vCPUs (AMD EPYC).", "r²SCAN+rVV10 potentials and edges of a bulk crystal in our DFT code (8 atoms): 5 s on 16 vCPUs (AMD EPYC).", "HSE06 band edges of a bulk crystal in our DFT code (8 atoms): 6 s on 16 vCPUs (AMD EPYC).", "r²SCAN+rVV10 relaxation of a slab in our DFT code, 3 runs (72 to 200 atoms): 138 to 535 s each on 16 vCPUs (AMD EPYC).", "r²SCAN+rVV10 single point of a slab in our DFT code (200 atoms): 598 s on 60 vCPUs (Intel Xeon).", "r²SCAN+rVV10 single point of a slab in our DFT code, 2 runs (72 to 128 atoms): 104 to 176 s each on 16 vCPUs (AMD EPYC)."]}